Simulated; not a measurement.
{"formula": "Rb2LiZnF6", "space_group": "R-3m", "property": "magnetocrystalline anisotropy and orbital moments", "method": {"name": "r²SCAN with spin–orbit coupling, by second variation with a local stand-in for r²SCAN's exchange–correlation kernel in the spins' response", "program": "dft", "known_error": "On 20 ferromagnetic metals in our tests, given their measured structures and orders, it had the measured easy direction for 15 and the anisotropy constant within a factor of two for 10, but another order can reverse its sign."}, "notes": ["These values belong to the calculated collinear order, which may well not be the real one, and another order would have others.", "The finest k-mesh has 1,568 points, with 157 empty bands and a smearing of 0.1 eV.", "An element's sites are numbered as they come in the structure.", "The remaining notes are on the crystal's structure and ground state.", "Without a U, r²SCAN can turn an insulating oxide or halide with moments into a metal.", "r²SCAN can give a metal moments that are too large, or that the real one lacks, and can choose the wrong order."], "caution": "The crystal's structure or ground state is in some doubt; see the notes after the results.", "values": {"anisotropy_constant_MJ_per_m3": null}, "structure": {"cell": {"a": 5.835, "c": 28.654}, "sites": [["Rb", "6c", 0, 0, 0.1256], ["Rb", "6c", 0, 0, 0.287], ["Li", "6c", 0, 0, 0.4047], ["Zn", "3a", 0, 0, 0], ["Zn", "3b", 0, 0, 0.5], ["F", "18h", 0.1499, 0.8501, 0.4589], ["F", "18h", 0.1607, 0.8393, 0.039]], "relaxed_in": "r²SCAN", "starting_structure": "a guess, made by putting other elements into another crystal's structure, and relaxing or resizing it with learned potentials"}, "ground_state": {"method": "r²SCAN", "program": "dft", "energy_above_hull_meV_per_atom": 7, "magnetic_order": "ferromagnetic", "kind_of_order_is_decided_in_this_method": false}, "notes_on_the_results": {"notes": ["None of the figures below is given as a value, since it is an oxide or a halide that comes out as a metal, which is often false and then spoils the anisotropy.", "Spin–orbit coupling is added to the collinear state by second variation. In r²SCAN the spin moments within atomic spheres are Zn1 0.22, Zn2 0.31, F1 0.15, F2 0.10 μB. The net spin moment gives μ₀M = 0.08 T.", "The easy axis comes out as c. Spins at right angles to it, along a, cost 0.0145 meV per magnetic atom more, so K = 0.0164 MJ/m³, to within about 0.0072 from the k-points and their smearing.", "Orbital moments within atomic spheres, in second variation, with the spins along c and then along a, and positive where parallel to the atom's spin: Zn1 0.019 and 0.018; Zn2 0.020 and 0.021 μB.", "The remaining notes are on the crystal's structure and ground state.", "The magnetic order is undecided, since the lowest states are too close to rank with confidence.", "The Zn ions lie on a symmetry axis and, by a rough count from the net moment, may have their d level partly filled. Uniform strains that split it led to no clearly lower state, but no run started from a Jahn–Teller distortion that alternates from ion to ion. So r²SCAN could have missed a gap that needs such a distortion, or an order of the orbitals or charges."]}, "run_times": {"this_property": ["r²SCAN single point with force-theorem magnetic anisotropy, 2 runs (20 atoms, 196 k-points, spin-polarised): 57 s and 2.6 min (1,568-point k-mesh for the non-self-consistent bands) on 16 vCPUs (Intel Xeon).", "pymatgen, Ewald sums of magnetic dipoles: 2 s on 4 vCPUs (Intel Xeon).", "Together these used 56 vCPU-minutes."]}}